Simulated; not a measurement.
{"formula": "Au3AsS3", "space_group": "R3c", "property": "Raman spectrum", "method": {"name": "harmonic modes at Γ, from force constants, Born charges and Raman tensors by perturbation theory in r²SCAN, with Placzek's formula for a powder's areas at 532 nm and 300 K, off resonance", "program": "The DFT code, with our own scripts for the modes, their symmetries and their areas", "known_error": "In our tests on 40 insulators, half of 110 measured Raman lines were met within 1.4%, and nine in ten within 7%; the line of largest area was the one that is measured strongest in 8 of 10 crystals (whose spectra we took from memory), and no efficiency was set against a measured one."}, "notes": ["Strongest means of largest area. Widths aren't calculated, and a narrow line may stand taller.", "Only a few kinds of bond are examined in naming a mode's motion, so it may also stretch others.", "Polar modes are given at their transverse frequencies, with only the Raman area that is scattered within about 15 cm⁻¹ of those. Their longitudinal and oblique waves scatter at other frequencies, and are left out of the lines, the total and the shares.", "The values leave out spin–orbit coupling.", "The remaining notes are on the crystal's structure and ground state.", "The gap in r²SCAN is typically 20 to 30% too narrow, by our tests."], "caution": "Some of these results are doubtful; see the notes after them.", "values": {"lines_allowed_by_symmetry": 19, "strongest_line_cm-1": 64, "strongest_line_percent_of_area": 23, "strongest_line_efficiency_1e-9_per_cm_per_sr": 4300, "total_efficiency_1e-9_per_cm_per_sr": 19000, "lines": [{"frequency_cm-1": 32, "symmetry": "E", "area_percent_of_strongest": null, "kinetic_energy_and_motion": "Au 86%"}, {"frequency_cm-1": 46, "symmetry": "E", "area_percent_of_strongest": null, "kinetic_energy_and_motion": "Au 90%"}, {"frequency_cm-1": 50, "symmetry": "E", "area_percent_of_strongest": 16, "kinetic_energy_and_motion": "Au 97%"}, {"frequency_cm-1": 56, "symmetry": "A1", "area_percent_of_strongest": 27, "kinetic_energy_and_motion": "Au 94%"}, {"frequency_cm-1": 64, "symmetry": "A1", "area_percent_of_strongest": 100, "kinetic_energy_and_motion": "Au 92%"}, {"frequency_cm-1": 68, "symmetry": "E", "area_percent_of_strongest": 17, "kinetic_energy_and_motion": "Au 83%"}, {"frequency_cm-1": 71, "symmetry": "E", "area_percent_of_strongest": "<1", "kinetic_energy_and_motion": "Au 82%"}, {"frequency_cm-1": 123, "symmetry": "E", "area_percent_of_strongest": 39, "kinetic_energy_and_motion": "As 58%, S 21%, Au 21%"}, {"frequency_cm-1": 129, "symmetry": "E", "area_percent_of_strongest": 7, "kinetic_energy_and_motion": "As 60%, S 22%, Au 18%"}, {"frequency_cm-1": 136, "symmetry": "A1", "area_percent_of_strongest": 17, "kinetic_energy_and_motion": "As 56%, S 26%, Au 18%"}, {"frequency_cm-1": 243, "symmetry": "A1", "area_percent_of_strongest": 73, "kinetic_energy_and_motion": "S 80%"}, {"frequency_cm-1": 265, "symmetry": "E", "area_percent_of_strongest": 10, "kinetic_energy_and_motion": "S 74%"}, {"frequency_cm-1": 274, "symmetry": "E", "area_percent_of_strongest": 7, "kinetic_energy_and_motion": "S 77%"}, {"frequency_cm-1": 327, "symmetry": "E", "area_percent_of_strongest": 10, "kinetic_energy_and_motion": "S 84%; stretches Au–S"}, {"frequency_cm-1": 329, "symmetry": "E", "area_percent_of_strongest": "<1", "kinetic_energy_and_motion": "S 88%; stretches Au–S"}, {"frequency_cm-1": 346, "symmetry": "E", "area_percent_of_strongest": 23, "kinetic_energy_and_motion": "S 95%; stretches Au–S"}, {"frequency_cm-1": 354, "symmetry": "E", "area_percent_of_strongest": 6, "kinetic_energy_and_motion": "S 92%; stretches Au–S and As–S"}, {"frequency_cm-1": 358, "symmetry": "A1", "area_percent_of_strongest": 2, "kinetic_energy_and_motion": "S 87%; stretches Au–S"}, {"frequency_cm-1": 368, "symmetry": "A1", "area_percent_of_strongest": 74, "kinetic_energy_and_motion": "S 87%; stretches As–S"}], "optical_modes_by_where_symmetry_allows_them": {"Raman and infrared": "6A1 + 13E", "neither Raman nor infrared": "7A2"}, "mean_electronic_permittivity": 8.58}, "structure": {"cell": {"a": 10.879, "c": 9.099}, "sites": [["Au", "18b", 0.0421, 0.4485, 0], ["As", "6a", 0, 0, 0.1219], ["S", "18b", 0.2104, 0.0899, 0.4914]], "relaxed_in": "r²SCAN", "starting_structure": "a guess, made by putting other elements into another crystal's structure, and relaxing or resizing it with learned potentials"}, "ground_state": {"method": "r²SCAN", "program": "dft", "energy_above_hull_meV_per_atom": 25, "magnetic_order": "none"}, "notes_on_the_results": {"notes": ["Its lines under 50 cm⁻¹ aren't counted among the strongest, in the shares or in the efficiencies. They lie close to the laser's own line, and their areas go nearly as the inverse square of an unsure frequency. As calculated, and in percent of the strongest line above 50 cm⁻¹, those areas are 8 at 32 and 12 at 46 cm⁻¹.", "The line at 368 cm⁻¹ is 74% as strong as the strongest, so the calculation's error could make them change places.", "In the vibration at 64 cm⁻¹, with the largest move of an atom taken as 0.1 Å, the first-order changes of length include +0.01 to +0.02 Å for Au–S (2.31 to 2.32 Å long) and +0.02 Å for As–S (2.32 Å long).", "With a least direct gap of only 2.04 eV in r²SCAN, the Raman strengths are rough, and in our test a gap of 1.2 eV gave ZnO the wrong strongest line. They grow fast as a gap narrows, so any error in the gap shows in them, and a laser of 2.33 eV that is near the real gap, or above it, gives other strengths, by resonance.", "A separate calculation of its harmonic spectrum, by frozen waves, found no imaginary mode at its own wavevectors.", "The remaining notes are on the crystal's structure and ground state.", "Learned potentials relaxed some other structures of this formula and put them higher, and DFT didn't calculate them, so one may still be lower."]}, "run_times": {"this_property": ["r²SCAN DFPT Γ-point phonons, permittivity and Born charges with their ground state (14 atoms, 54 k-points, further k-points of its own for the field's response): 2.0 min on 16 vCPUs (Intel Xeon).", "r²SCAN DFPT Raman tensors and χ⁽²⁾ with their ground state (14 atoms, 4×4×4 k-mesh, further k-points of its own for the field's response): 3.9 min on 16 vCPUs (Intel Xeon).", "Together these used 94 vCPU-minutes."]}}